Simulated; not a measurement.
{"material": "P6₃/mmc Pt₂B(0001) on Cmcm SnSe(010)", "family": "metals on semiconductors and insulators", "design": {"substrate": "SnSe Cmcm", "film": "Pt2B", "fit": 1}, "method": "One abrupt interface between two stoichiometric slabs in vacuum, at 0 K, with the film strained to the substrate. Indices are on the axes of each space group's standard setting. Each crystal was relaxed beforehand in r²SCAN+rVV10 in VASP. The learned potential PET-MAD ranked its faces and endings, and with D3 chose the arrangement, and but for magnetic metals and some other magnets set the film's thinning and inner displacements and each slab's far face, which DFT holds as they are. r²SCAN+rVV10 in our DFT code (PAW, 480 eV, dipole correction) relaxed up to 6 Å on each side of the interface, and the same atoms of each slab alone, for up to three pairs of endings. The values are those of the pair with the highest work of separation less the cost of its two cuts, which is the potential's less what the bare slabs gain in DFT. Band edges are those of the unstrained bulk crystals in HSE06, plus any spin–orbit shift from r²SCAN in VASP, lined up by the atoms' potentials in each slab's middle, and followed to the interface along any field there.", "check_against_measurements": {"summary": "The barriers were compared with published measurements on 249 pairs, whatever face was measured and with a pair's two barriers related by its measured gap, and were 0.45 eV off for electrons and 0.53 for holes (root mean square), with the largest misses on wide gaps. Their differences between two substrates under one metal beat predicting none, though for electrons only narrowly without the gaps of over 5 eV, but those between two metals on one substrate didn't: they were 0.44 eV off against 0.38, though 70% of those measured at 0.2 eV or more had the right sign. The works were compared with those of 62 pairs, mostly from liquid drops on ceramics or glass and then raised by 28% (the median by which the solid metals' calculated surface energies exceed their liquids' measured surface tensions), and were 0.76 J/m² too high on average, most of all on nitrides, SiC and diamond, and their differences were worse than predicting none (1.04 against 0.54 J/m²). The dipole is unchecked. Where two metals' barriers were calculated to differ by 0.65 eV or more, the measured difference was typically a third of that, so a ranking of metals is the calculation's, and may not hold in real contacts. The 25 electron barriers that were calculated at 0.6 eV or less, with 1.5 eV or more for holes, were 0.5 eV too low on average. About a fifth of the library was added after this comparison: most of its magnets, ordered alloys and semimetals, every crystal of over 24 atoms, and those with Pr, Nd or a noble gas. Eleven electron barriers with those metals, seven of them Cr's, were then 0.77 eV off, or 0.43 without Cr on BN, which was 2.2 eV too low. Three more were stopped unfinished.", "properties": {"electron barrier": {"bar": "missed, with an error in a change of substrate of 0.63 eV, against a bar of 0.40 and 1.31 for predicting no change", "least_change_taken_as_resolved": "0.65 eV"}, "hole barrier": {"bar": "missed, with an error in a change of substrate of 0.80 eV, against a bar of 0.40 and 1.71 for predicting no change", "least_change_taken_as_resolved": "0.8 eV"}}, "failed": {"a barrier's change between two metals on one substrate": "an error of 0.44 eV, against a bar of 0.40 and 0.38 for predicting no change", "work of separation": "an error in a change of 1.04 J/m², against a bar of 0.45 and 0.54 for predicting no change"}}, "known_limit": "Against measurements of liquid metals on crystals with a gap, this method's works of separation did worse than predicting no change. They are those of ideal, clean faces, and can be many times the measured ones, above all on diamond, SiC and nitrides. Our DFT code often warns that a k-mesh, which is shifted off Γ, lacks the crystal's symmetry. For 107 bulk crystals with that warning, the HSE06 gaps were within 0.1 eV of VASP's. Its effect on the slabs is untested.", "warnings": ["Nothing tests how far the two crystals would react in time, or whether this interface could be grown. Other faces, endings or oxygen contents can give very different values."], "caution": "Some of these results are doubtful; see the notes after them.", "substrate": {"formula": "SnSe", "space_group": "Cmcm", "lattice_lengths_A": [4.255, 11.738, 4.228], "face": "(010)", "cells_in_the_ending": 1, "outer_planes_before_relaxing": "SnSe, SnSe at 2.8 Å", "on_the_relaxed_bare_face": "each element's outermost atom lies at a depth of 0.0 Å for Sn and 0.3 Å for Se", "hse06_gap_eV": 0.49, "r2scan_rvv10_gap_without_spin_orbit_coupling_eV": 0.32, "spin_orbit_coupling_included": true, "bare_ionisation_energy_eV": 4.44, "bare_electron_affinity_eV": 3.95}, "film": {"formula": "Pt2B", "space_group": "P6_3/mmc", "lattice_lengths_A": [2.923, 2.923, 10.326], "face": "(0001)", "cells_in_the_ending": 1, "outer_planes_before_relaxing": "Pt, B at 1.4 Å, Pt at 2.8 Å", "on_the_relaxed_bare_face": "each element's outermost atom lies at a depth of 0.0 Å for Pt and 1.3 Å for B", "note": "The lattice lengths are the unstrained crystal's, and the bare levels the strained film's.", "bare_work_function_eV": 5.42}, "fit": "12 cells of Pt₂B(0001) on 5 of SnSe(010), with [11-20] along [101], in 90.0 Å² and 188 atoms; the film is strained by +2.6% and −1.3% in the plane and −0.4% along its normal", "values": {"electron_barrier_eV": 0.09, "hole_barrier_eV": 0.4, "work_of_separation_J_per_m2": 1.55, "shortest_distance_across_A": 2.65, "interface_dipole_eV": 1.37}, "standard_errors": {"electron_barrier_eV": 0.2, "hole_barrier_eV": 0.2, "interface_dipole_eV": 0.2}, "definitions": {"electron_barrier_eV": "The substrate's conduction edge less the Fermi level.", "hole_barrier_eV": "The Fermi level less the substrate's valence edge.", "work_of_separation_J_per_m2": "The energy to part the interface into two relaxed slabs, with the film still strained.", "shortest_distance_across_A": "The shortest distance between an atom of the substrate and one of the film.", "interface_dipole_eV": "How far joining raises the film's levels against the substrate's, from where a common vacuum level puts them.", "standard_errors": "Rough allowances for tied endings, a field in a slab, charge in r²SCAN's bands or a semimetal's gap on the k-mesh. They aren't statistical, and leave out the method's own error."}, "search": ["the learned potential PET-MAD, with D3's dispersion, relaxed 32 placings, and has a work of separation of 1.45 J/m² for this one", "SnSe ends, before relaxing and in one cell of its face, in SnSe, SnSe at 2.8 Å", "Pt₂B ends, before relaxing and in one cell of its face, in Pt, B at 1.4 Å, Pt at 2.8 Å"], "other_endings": [], "bonding": "shortest distance across 2.65 Å (Pt–Se, the film's atom first); contacts within 1.17 times their covalent radii and 0.7 Å of both atoms' shortest: Pt–Se 4.4 per nm² at 2.65–2.73 Å, Pt–Sn 8.9 per nm² at 2.66–3.09 Å", "structure": {"cell_A": [[4.228, 4.255, 0.0], [-12.685, 8.51, 0.0], [0.0, 0.0, 50.4]], "symbols": "Sn Se Se Sn Sn Se Se Sn Sn Se Se Sn Sn Se Se Sn Sn Se Se Sn Sn Se Se Sn Sn Se Se Sn Sn Se Se Sn Sn Se Se Sn Sn Se Se Sn Sn Se Se Sn Sn Se Se Sn Sn Se Se Sn Sn Se Se Sn Sn Se Se Sn Sn Se Se Sn Sn Se Se Sn Sn Se Se Sn Sn Se Se Sn Sn Se Se Sn Pt B Pt Pt B Pt Pt B Pt Pt B Pt Pt B Pt Pt B Pt Pt B Pt Pt B Pt Pt B Pt Pt B Pt Pt B Pt Pt B Pt Pt B Pt Pt B Pt Pt B Pt Pt B Pt Pt B Pt Pt B Pt Pt B Pt Pt B Pt Pt B Pt Pt B Pt Pt B Pt Pt B Pt Pt B Pt Pt B Pt Pt B Pt Pt B Pt Pt B Pt Pt B Pt Pt B Pt Pt B Pt Pt B Pt Pt B Pt Pt B Pt Pt B Pt", "substrate_atoms": 80, "positions_from_the_learned_potential_A": [[-7.54, 8.34, 7.09], [-5.26, 10.57, 7.34], [-7.38, 8.43, 9.79], [-5.44, 10.45, 10.04], [-7.4, 10.64, 13.03], [-5.29, 8.51, 13.28], [-7.4, 10.64, 15.74], [-5.29, 8.51, 15.98], [-7.4, 8.51, 18.9], [-5.29, 10.64, 19.15], [-7.4, 8.51, 21.6], [-5.29, 10.64, 21.85], [-7.6, 10.91, 24.74], [-9.31, 8.77, 25.08], [-7.15, 10.9, 27.55], [-5.41, 8.74, 27.74], [-3.31, 4.09, 7.09], [-1.04, 6.31, 7.34], [-3.16, 4.18, 9.79], [-1.21, 6.19, 10.04], [-3.17, 6.38, 13.03], [-1.06, 4.26, 13.28], [-3.17, 6.38, 15.74], [-1.06, 4.26, 15.98], [-3.17, 4.26, 18.9], [-1.06, 6.38, 19.15], [-3.17, 4.26, 21.6], [-1.06, 6.38, 21.85], [-3.3, 6.65, 24.74], [-5.08, 4.57, 25.04], [-3.01, 6.74, 27.55], [-1.04, 4.62, 27.94], [-3.31, 8.34, 7.09], [-5.26, 6.31, 7.34], [-3.16, 8.43, 9.79], [-5.44, 6.19, 10.04], [-7.4, 6.38, 13.03], [-5.29, 4.26, 13.28], [-7.4, 6.38, 15.74], [-5.29, 4.26, 15.98], [-3.17, 8.51, 18.9], [-5.29, 6.38, 19.15], [-3.17, 8.51, 21.6], [-5.29, 6.38, 21.85], [-7.55, 6.64, 24.71], [-5.46, 8.41, 25.03], [-7.61, 6.25, 27.51], [-5.4, 4.48, 27.76], [-11.76, 8.34, 7.09], [-9.49, 10.57, 7.34], [-11.61, 8.43, 9.79], [-9.67, 10.45, 10.04], [1.06, 2.13, 13.03], [-9.51, 8.51, 13.28], [1.06, 2.13, 15.74], [-9.51, 8.51, 15.98], [-11.63, 8.51, 18.9], [-9.51, 10.64, 19.15], [-11.63, 8.51, 21.6], [-9.51, 10.64, 21.85], [0.91, 2.37, 24.72], [2.98, 4.19, 25.14], [0.9, 2.01, 27.44], [-9.69, 8.76, 27.8], [0.92, 4.09, 7.09], [-1.04, 2.06, 7.34], [1.07, 4.18, 9.79], [-1.21, 1.94, 10.04], [-3.17, 2.13, 13.03], [3.17, 4.26, 13.28], [-3.17, 2.13, 15.74], [3.17, 4.26, 15.98], [1.06, 4.26, 18.9], [-1.06, 2.13, 19.15], [1.06, 4.26, 21.6], [-1.06, 2.13, 21.85], [-3.21, 2.48, 24.72], [-1.1, 4.26, 25.15], [-3.28, 2.26, 27.46], [3.01, 4.56, 27.93], [-9.45, 11.61, 43.31], [-0.5, 0.47, 41.98], [-9.45, 11.61, 40.54], [-0.49, 0.46, 38.18], [-9.44, 11.6, 36.8], [-0.49, 0.46, 35.43], [-9.47, 11.62, 33.07], [-0.5, 0.5, 31.74], [-9.47, 11.66, 30.31], [-11.57, 9.48, 43.31], [1.61, 2.6, 41.98], [-11.56, 9.49, 40.54], [1.62, 2.59, 38.18], [-11.55, 9.47, 36.8], [1.62, 2.59, 35.43], [-11.57, 9.5, 33.11], [1.6, 2.62, 31.68], [-11.57, 9.5, 30.35], [-6.63, 10.9, 43.31], [-10.37, 8.28, 41.98], [-6.63, 10.9, 40.54], [-10.36, 8.27, 38.18], [-6.62, 10.89, 36.8], [-10.36, 8.26, 35.43], [-6.66, 10.91, 33.05], [-10.42, 8.28, 31.69], [-6.68, 10.9, 30.28], [-5.93, 8.06, 43.31], [-5.44, 9.69, 41.98], [-5.92, 8.07, 40.54], [-5.42, 9.68, 38.18], [-5.91, 8.06, 36.8], [-5.43, 9.68, 35.43], [-5.93, 8.09, 33.04], [-5.43, 9.74, 31.65], [-5.9, 8.1, 30.3], [-8.75, 8.77, 43.31], [-8.25, 10.4, 41.98], [-8.74, 8.78, 40.54], [-8.24, 10.39, 38.18], [-8.73, 8.76, 36.8], [-8.25, 10.39, 35.43], [-8.76, 8.78, 33.04], [-8.29, 10.43, 31.67], [-8.79, 8.78, 30.3], [-8.04, 5.94, 43.31], [-7.55, 7.57, 41.98], [-8.04, 5.94, 40.54], [-7.54, 7.56, 38.18], [-8.03, 5.93, 36.8], [-7.54, 7.56, 35.43], [-8.05, 5.96, 33.05], [-7.55, 7.59, 31.66], [-8.01, 5.97, 30.27], [-3.11, 7.35, 43.31], [-6.84, 4.73, 41.98], [-3.1, 7.36, 40.54], [-6.83, 4.72, 38.18], [-3.1, 7.35, 36.8], [-6.84, 4.72, 35.43], [-3.12, 7.36, 33.05], [-6.88, 4.72, 31.66], [-3.12, 7.32, 30.29], [-5.22, 5.23, 43.31], [-4.73, 6.86, 41.98], [-5.22, 5.23, 40.54], [-4.72, 6.85, 38.18], [-5.21, 5.22, 36.8], [-4.72, 6.85, 35.43], [-5.24, 5.23, 33.05], [-4.74, 6.85, 31.68], [-5.21, 5.19, 30.32], [-0.29, 6.64, 43.31], [-4.03, 4.02, 41.98], [-0.28, 6.65, 40.54], [-4.02, 4.01, 38.18], [-0.28, 6.64, 36.8], [-4.02, 4.01, 35.43], [-0.29, 6.65, 33.12], [-4.02, 4.01, 31.72], [-0.3, 6.64, 30.36], [0.41, 3.81, 43.31], [0.91, 5.44, 41.98], [0.42, 3.81, 40.54], [0.92, 5.43, 38.18], [0.43, 3.8, 36.8], [0.92, 5.43, 35.43], [0.41, 3.81, 33.09], [0.89, 5.43, 31.71], [0.37, 3.82, 30.32], [-2.41, 4.52, 43.31], [-1.91, 6.15, 41.98], [-2.4, 4.52, 40.54], [-1.9, 6.14, 38.18], [-2.39, 4.51, 36.8], [-1.9, 6.14, 35.43], [-2.41, 4.53, 33.1], [-1.91, 6.16, 31.7], [-2.39, 4.5, 30.35], [-1.7, 1.68, 43.31], [-1.21, 3.31, 41.98], [-1.69, 1.68, 40.54], [-1.2, 3.3, 38.18], [-1.69, 1.67, 36.8], [-1.2, 3.3, 35.43], [-1.72, 1.69, 33.11], [-1.22, 3.3, 31.72], [-1.7, 1.65, 30.36]], "relaxed_positions_A": [[-7.54, 8.34, 7.09], [-5.26, 10.57, 7.34], [-7.38, 8.43, 9.79], [-5.44, 10.45, 10.04], [-7.4, 10.64, 13.03], [-5.29, 8.51, 13.28], [-7.4, 10.64, 15.74], [-5.29, 8.51, 15.98], [-7.4, 8.51, 18.9], [-5.29, 10.64, 19.15], [-7.4, 8.51, 21.6], [-5.29, 10.64, 21.85], [-7.72, 10.91, 24.73], [-9.35, 8.72, 25.05], [-7.12, 10.85, 27.64], [-5.43, 8.69, 27.76], [-3.31, 4.09, 7.09], [-1.04, 6.31, 7.34], [-3.16, 4.18, 9.79], [-1.21, 6.19, 10.04], [-3.17, 6.38, 13.03], [-1.06, 4.26, 13.28], [-3.17, 6.38, 15.74], [-1.06, 4.26, 15.98], [-3.17, 4.26, 18.9], [-1.06, 6.38, 19.15], [-3.17, 4.26, 21.6], [-1.06, 6.38, 21.85], [-3.36, 6.64, 24.73], [-5.12, 4.54, 24.98], [-2.98, 6.73, 27.6], [-1.04, 4.73, 28.05], [-3.31, 8.34, 7.09], [-5.26, 6.31, 7.34], [-3.16, 8.43, 9.79], [-5.44, 6.19, 10.04], [-7.4, 6.38, 13.03], [-5.29, 4.26, 13.28], [-7.4, 6.38, 15.74], [-5.29, 4.26, 15.98], [-3.17, 8.51, 18.9], [-5.29, 6.38, 19.15], [-3.17, 8.51, 21.6], [-5.29, 6.38, 21.85], [-7.54, 6.64, 24.71], [-5.45, 8.42, 25.01], [-7.62, 6.2, 27.57], [-5.33, 4.48, 27.78], [-11.76, 8.34, 7.09], [-9.49, 10.57, 7.34], [-11.61, 8.43, 9.79], [-9.67, 10.45, 10.04], [1.06, 2.13, 13.03], [-9.51, 8.51, 13.28], [1.06, 2.13, 15.74], [-9.51, 8.51, 15.98], [-11.63, 8.51, 18.9], [-9.51, 10.64, 19.15], [-11.63, 8.51, 21.6], [-9.51, 10.64, 21.85], [0.81, 2.33, 24.81], [2.88, 4.11, 25.22], [0.88, 1.78, 27.68], [-9.58, 8.65, 27.79], [0.92, 4.09, 7.09], [-1.04, 2.06, 7.34], [1.07, 4.18, 9.79], [-1.21, 1.94, 10.04], [-3.17, 2.13, 13.03], [3.17, 4.26, 13.28], [-3.17, 2.13, 15.74], [3.17, 4.26, 15.98], [1.06, 4.26, 18.9], [-1.06, 2.13, 19.15], [1.06, 4.26, 21.6], [-1.06, 2.13, 21.85], [-3.23, 2.51, 24.67], [-1.11, 4.23, 25.29], [-3.31, 2.28, 27.39], [2.83, 4.51, 28.03], [-9.47, 11.59, 43.33], [-0.51, 0.45, 42.0], [-9.46, 11.59, 40.56], [-0.5, 0.44, 38.2], [-9.45, 11.58, 36.82], [-0.51, 0.44, 35.44], [-9.47, 11.64, 33.11], [-0.51, 0.5, 31.77], [-9.45, 11.66, 30.37], [-11.58, 9.46, 43.33], [1.6, 2.58, 42.0], [-11.57, 9.46, 40.56], [1.61, 2.57, 38.2], [-11.57, 9.45, 36.82], [1.61, 2.57, 35.44], [-11.57, 9.51, 33.04], [1.59, 2.66, 31.71], [-11.57, 9.59, 30.28], [-6.65, 10.88, 43.33], [-10.38, 8.25, 42.0], [-6.64, 10.88, 40.56], [-10.37, 8.24, 38.2], [-6.63, 10.87, 36.82], [-10.37, 8.24, 35.44], [-6.62, 10.94, 33.01], [-10.41, 8.29, 31.65], [-6.71, 10.89, 30.26], [-5.94, 8.04, 43.33], [-5.45, 9.67, 42.0], [-5.93, 8.04, 40.56], [-5.44, 9.66, 38.2], [-5.93, 8.03, 36.82], [-5.44, 9.66, 35.44], [-5.93, 8.1, 33.07], [-5.42, 9.74, 31.65], [-5.89, 8.11, 30.33], [-8.76, 8.75, 43.33], [-8.27, 10.38, 42.0], [-8.75, 8.75, 40.56], [-8.26, 10.37, 38.2], [-8.75, 8.74, 36.82], [-8.26, 10.37, 35.44], [-8.76, 8.8, 33.07], [-8.28, 10.42, 31.73], [-8.8, 8.78, 30.33], [-8.06, 5.91, 43.33], [-7.56, 7.54, 42.0], [-8.05, 5.92, 40.56], [-7.55, 7.53, 38.2], [-8.04, 5.9, 36.82], [-7.55, 7.53, 35.44], [-8.04, 5.95, 33.03], [-7.55, 7.6, 31.71], [-7.99, 6.01, 30.27], [-3.12, 7.33, 43.33], [-6.86, 4.71, 42.0], [-3.12, 7.33, 40.56], [-6.85, 4.7, 38.2], [-3.11, 7.32, 36.82], [-6.85, 4.7, 35.44], [-3.11, 7.39, 33.03], [-6.88, 4.72, 31.65], [-3.13, 7.3, 30.26], [-5.24, 5.2, 43.33], [-4.74, 6.83, 42.0], [-5.23, 5.21, 40.56], [-4.73, 6.82, 38.2], [-5.22, 5.2, 36.82], [-4.74, 6.82, 35.44], [-5.24, 5.25, 33.09], [-4.74, 6.86, 31.71], [-5.23, 5.2, 30.34], [-0.3, 6.62, 43.33], [-4.04, 4.0, 42.0], [-0.3, 6.62, 40.56], [-4.03, 3.99, 38.2], [-0.29, 6.61, 36.82], [-4.03, 3.99, 35.44], [-0.3, 6.68, 33.12], [-4.04, 4.02, 31.75], [-0.32, 6.65, 30.36], [0.4, 3.78, 43.33], [0.89, 5.42, 42.0], [0.41, 3.79, 40.56], [0.91, 5.41, 38.2], [0.42, 3.78, 36.82], [0.9, 5.4, 35.44], [0.39, 3.83, 33.09], [0.88, 5.46, 31.74], [0.36, 3.87, 30.34], [-2.42, 4.49, 43.33], [-1.92, 6.12, 42.0], [-2.41, 4.5, 40.56], [-1.91, 6.11, 38.2], [-2.4, 4.49, 36.82], [-1.92, 6.11, 35.44], [-2.41, 4.56, 33.11], [-1.91, 6.15, 31.71], [-2.41, 4.49, 30.38], [-1.71, 1.66, 43.33], [-1.22, 3.29, 42.0], [-1.71, 1.66, 40.56], [-1.21, 3.28, 38.2], [-1.7, 1.65, 36.82], [-1.21, 3.28, 35.44], [-1.73, 1.69, 33.14], [-1.23, 3.3, 31.77], [-1.69, 1.65, 30.41]], "largest_force_eV_per_A": 0.053}, "notes_on_the_results": {"warnings": ["The Fermi level has reached r²SCAN's own conduction band, whose carriers hold it back, so the barriers are less sure. The edges are read just behind the relaxed atoms."]}, "run_times": ["structure search with the learned potential PET-MAD and D3 (188 atoms): 207 s on 16 vCPUs (AMD EPYC).", "r²SCAN+rVV10 potentials and edges of a bulk crystal in our DFT code (4 atoms): 6 s on 16 vCPUs (AMD EPYC).", "HSE06 band edges of a bulk crystal in our DFT code (4 atoms): 9 s on 16 vCPUs (AMD EPYC).", "r²SCAN+rVV10 relaxation of a slab in our DFT code, 3 runs (80 to 188 atoms): 289 to 1,719 s each on 16 vCPUs (Intel Xeon).", "r²SCAN+rVV10 single point of a slab in our DFT code (188 atoms): 335 s on 60 vCPUs (Intel Xeon).", "r²SCAN+rVV10 single point of a slab in our DFT code, 2 runs (80 to 108 atoms): 152 to 246 s each on 16 vCPUs (Intel Xeon)."]}